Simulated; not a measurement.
{"formula": "V7Rh6", "space_group": "R-3m", "property": "altermagnetism and spin splitting", "method": {"name": "r²SCAN", "program": "dft", "known_error": "Its classing of a given order agreed with a second analysis for all 137 antiferromagnets in our tests, so it is as sure as the calculated order and structure."}, "notes": ["The remaining notes are on the crystal's structure and ground state.", "r²SCAN can give a metal moments that are too large, or that the real one lacks, and can choose the wrong order.", "r²SCAN's large moments on V made several metals' volumes over 5% too large in our tests."], "caution": "The crystal's structure or ground state is in some doubt; see the notes after the results.", "structure": {"cell": {"a": 5.092, "c": 24.58}, "sites": [["V", "3a", 0, 0, 0], ["V", "6c", 0, 0, 0.1646], ["V", "6c", 0, 0, 0.3541], ["V", "6c", 0, 0, 0.4569], ["Rh", "18h", 0.1639, 0.8361, 0.7455]], "relaxed_in": "r²SCAN", "starting_structure": "a guess, made by putting other elements into a known structure and scaling its cell"}, "values": {"is_altermagnet": false, "largest_spin_moment_within_a_sphere_μB": 1.71}, "ground_state": {"method": "r²SCAN", "program": "dft", "energy_above_hull_meV_per_atom": 197, "magnetic_order": "antiferromagnetic"}, "notes_on_the_results": {"notes": ["In the calculated order, spins are opposed in 2/3 of the V2–V2 pairs at 2.94 Å and in 2/3 of the V3–V3 pairs at 3.11 Å. An element's sites are numbered as they come in the structure. The real crystal's pattern can be another.", "It isn't an altermagnet, since a translation takes one spin's atoms to the other's, which makes the two spins' bands the same at every k-point. None of the orders that were searched is one.", "The remaining notes are on the crystal's structure and ground state.", "In its magnetic order, a distortion shifts atoms by up to 0.02 Å, which is averaged out in the structure that is given."]}}